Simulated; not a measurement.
{"material": "amorphous Si₅₇Ta₄₃ oxynitride with 35% N", "family": "silicate, aluminate and oxynitride glasses", "design": {"Al": 0, "Mg": 0, "Sr": 0, "La": 0, "Y": 0, "Sc": 0, "Ta": 43, "Ti": 0, "nitrogen": 35}, "nominal_atomic_percent": {"Si": 19.76, "Ta": 14.9, "O": 42.47, "N": 22.87}, "method": "One small cell of this glass, which a learned potential quenched from the melt. r²SCAN in the DFT code relaxed the atoms without spin, in a cell whose volume the potential had set, and HSE06 was run on the result. A gap lies between a cell's highest filled and lowest empty levels at Γ, so tail and defect states count. The formation energy is from the elements' crystals and O₂ and N₂ molecules, with no correction. The quench is many orders of magnitude faster than any real melt's, and the glass has no hydrogen or pores, so a deposited film may be denser or lighter. This composition may crystallise, unmix or lose nitrogen when it is really melted.", "check_against_measurements": "None of these values has been checked against measurements.", "atoms_in_the_cell": {"N": 18, "O": 33, "Si": 15, "Ta": 12}, "shows_crystalline_order": false, "formation_energy_ev_per_atom": -2.127, "r2scan_gap_ev": 2.672, "hse06_gap_ev": 3.567, "relaxation": {"converged": true, "steps": 13, "energy_change_ev": -0.448, "largest_force_left_ev_per_angstrom": 0.038}, "structure_from_the_learned_potential": {"cubic_cell_side_angstrom": 10.387, "positions_angstrom": {"N": [[7.693, 1.304, 3.743], [9.394, 2.774, 7.239], [3.036, 5.037, 7.105], [1.683, 2.872, 3.935], [2.201, 10.11, 7.94], [5.468, 6.72, 6.956], [5.298, 1.611, 2.856], [0.697, 7.908, 6.244], [0.348, 5.761, 7.964], [6.54, 2.152, 9.188], [3.753, 5.569, 4.707], [0.753, 3.014, 1.21], [2.589, 1.15, 2.223], [4.718, 0.009, 6.13], [3.36, 3.848, 1.834], [10.101, 1.209, 4.931], [8.357, 6.979, 7.495], [2.19, 10.158, 5.146]], "O": [[4.058, 1.912, 8.092], [4.19, 2.443, 5.267], [4.409, 1.368, 0.265], [9.464, 6.483, 5.134], [5.361, 9.152, 8.841], [4.555, 9.623, 1.844], [6.729, 2.046, 6.153], [4.581, 3.881, 9.715], [7.052, 3.252, 1.514], [10.258, 8.064, 9.3], [2.326, 7.732, 4.028], [6.88, 8.217, 1.8], [2.553, 5.738, 9.743], [7.137, 5.642, 5.311], [8.82, 9.207, 4.41], [3.399, 7.852, 6.353], [10.255, 0.11, 2.729], [3.222, 6.488, 1.937], [8.633, 6.287, 10.158], [4.987, 7.499, 3.454], [6.097, 9.669, 3.994], [8.795, 3.144, 9.899], [8.145, 5.837, 2.845], [0.186, 0.729, 9.693], [1.823, 2.485, 6.444], [9.046, 3.949, 4.532], [9.53, 9.954, 7.22], [7.05, 4.627, 7.689], [1.534, 3.516, 8.858], [7.575, 1.004, 1.023], [7.116, 9.049, 6.453], [0.965, 4.87, 5.519], [5.777, 5.798, 0.88]], "Si": [[9.069, 0.359, 3.863], [7.007, 6.048, 6.908], [5.63, 8.795, 2.743], [6.928, 1.799, 2.351], [2.106, 8.491, 5.462], [7.501, 2.404, 0.164], [3.962, 6.239, 6.337], [8.432, 5.415, 4.396], [0.357, 6.209, 6.256], [4.834, 2.319, 9.428], [1.918, 5.057, 8.412], [4.201, 0.845, 1.783], [9.485, 6.695, 8.773], [3.535, 6.773, 3.475], [2.1, 2.863, 2.214]], "Ta": [[7.539, 2.837, 7.604], [5.358, 8.799, 7.134], [5.77, 1.057, 4.756], [0.482, 9.685, 8.503], [3.878, 5.129, 0.661], [0.262, 2.617, 9.911], [3.078, 0.928, 6.769], [7.414, 6.503, 1.243], [8.924, 8.5, 6.153], [10.343, 2.956, 5.6], [2.906, 3.837, 5.283], [1.363, 0.81, 3.75]]}}, "structure_relaxed_by_dft": {"cubic_cell_side_angstrom": 10.387, "positions_angstrom": {"N": [[7.703, 1.375, 3.744], [9.509, 2.673, 7.369], [2.99, 5.034, 7.078], [1.654, 2.921, 3.848], [2.333, 9.996, 7.82], [5.434, 6.701, 7.081], [5.309, 1.647, 2.846], [0.721, 7.933, 6.371], [0.304, 5.698, 7.966], [6.502, 2.158, 9.157], [3.78, 5.564, 4.708], [0.703, 2.803, 1.084], [2.593, 1.152, 2.226], [4.746, 0.094, 6.116], [3.267, 3.874, 1.713], [10.113, 1.265, 4.952], [8.347, 6.992, 7.553], [2.197, 10.118, 5.053]], "O": [[3.971, 1.945, 8.11], [4.213, 2.499, 5.208], [4.4, 1.425, 0.264], [9.481, 6.55, 5.175], [5.296, 9.195, 8.782], [4.607, 9.667, 1.826], [6.804, 2.058, 6.18], [4.609, 3.944, 9.686], [7.076, 3.24, 1.471], [10.35, 7.995, 9.285], [2.224, 7.632, 4.043], [6.861, 8.167, 1.884], [2.505, 5.775, 9.723], [7.113, 5.802, 5.34], [8.798, 9.269, 4.482], [3.428, 7.848, 6.293], [10.217, 0.102, 2.765], [3.339, 6.535, 1.935], [8.628, 6.296, 10.206], [4.919, 7.623, 3.578], [6.107, 9.748, 4.008], [8.754, 3.002, 9.811], [8.176, 5.794, 2.904], [0.33, 0.603, 9.557], [1.843, 2.51, 6.385], [8.959, 3.98, 4.746], [9.548, 9.941, 7.221], [7.138, 4.601, 7.659], [1.573, 3.492, 8.872], [7.511, 0.957, 1.023], [7.073, 8.988, 6.499], [0.962, 4.918, 5.47], [5.835, 5.749, 0.936]], "Si": [[9.062, 0.415, 3.915], [6.989, 6.066, 6.971], [5.612, 8.843, 2.79], [6.931, 1.81, 2.345], [2.08, 8.467, 5.447], [7.46, 2.338, 0.14], [3.976, 6.207, 6.355], [8.428, 5.461, 4.482], [0.374, 6.218, 6.282], [4.812, 2.37, 9.412], [1.908, 5.023, 8.408], [4.205, 0.881, 1.773], [9.485, 6.67, 8.808], [3.529, 6.792, 3.497], [2.045, 2.839, 2.123]], "Ta": [[7.62, 2.81, 7.646], [5.262, 8.802, 7.102], [5.774, 1.135, 4.755], [0.609, 9.546, 8.392], [3.838, 5.173, 0.61], [0.243, 2.507, 9.757], [3.116, 0.954, 6.754], [7.422, 6.476, 1.316], [8.872, 8.521, 6.2], [10.342, 2.959, 5.69], [2.864, 3.857, 5.175], [1.362, 0.79, 3.721]]}}, "run_times": ["a learned potential's quench at 7 K/ps in LAMMPS, 4 melts to a run, 4 runs (398 to 401 atoms): 3,005 to 3,061 s each on 4 vCPUs (Intel Xeon).", "a learned potential's quench of 6 small cells in LAMMPS (78 atoms): 261 s on 4 vCPUs (AMD EPYC).", "r²SCAN relaxation, 6 runs (78 to 81 atoms): 46 to 140 s each on 16 vCPUs (AMD EPYC, Intel Xeon).", "r²SCAN single point, 6 runs (78 to 81 atoms): 5 to 15 s each on 16 vCPUs (AMD EPYC, Intel Xeon).", "HSE06 single point, 6 runs (78 to 81 atoms): 18 to 31 s each on 16 vCPUs (AMD EPYC, Intel Xeon)."]}